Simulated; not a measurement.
{"series": "Adsorption of the compounds MF3 on a free monolayer of WSe₂", "what_changes": "the central atom M", "about": "These values are gathered from the members' own records, and the series may have further members that aren't given here. A pair of members is compared in the methods that have both. The methods disagree on it if two put it in opposite orders, each by more than any stated margin, and it's otherwise too close to tell if one is within that margin. Signs are counted likewise. A percentage is null where the mean size is within the margin. Agreement between methods doesn't show that they're right.", "quantities": [{"quantity": "adsorption energy, in eV", "methods_and_checks": ["Plane-wave PAW DFT, with one adsorbate in a periodic slab's cell. A learned potential proposed the poses, r²SCAN+rVV10 relaxed the best, and the other functionals took its lowest structure, which they relaxed again on metals and left as it was elsewhere, so another form may be lower in them. Each value is for the lowest structure found in which the adsorbate stays whole, counted from the clean slab and the free adsorbate, and is negative for binding. A member that reacted in every start, or in effect in its lowest structure, is missing. Reactions weren't searched for and no barrier was calculated, so a member with no remark on a lower product may be only metastable too. Members can also differ in their cell, as each one's coverage shows, and unlike surfaces in their slab's thickness and in how fully they're ended."], "members": [{"member": "BF3", "note": "0.7 per nm²; no bond to the surface; its class is unchecked against measurements", "r²SCAN+rVV10": -0.25, "rev-vdW-DF2": -0.19, "RPBE-D3": -0.2, "HSE06-D3": -0.27, "ωB97M-V": -0.25}, {"member": "NF3", "note": "0.7 per nm²; no bond to the surface; its class is unchecked against measurements", "r²SCAN+rVV10": -0.18, "rev-vdW-DF2": -0.14, "RPBE-D3": -0.12, "HSE06-D3": -0.17, "ωB97M-V": -0.19}, {"member": "ClF3", "note": "0.7 per nm²; Cl partly bonded to the surface's Se at 2.83 Å; its class is unchecked against measurements", "r²SCAN+rVV10": -0.44, "rev-vdW-DF2": -0.48, "RPBE-D3": -0.44, "HSE06-D3": -0.36, "ωB97M-V": -0.17}], "agreement": {"margin": 0.05, "all methods": {"on_each_member's_sign": {"agree": 3, "disagree": 0}, "on_each_pair's_order": {"agree": 0, "disagree": 1, "too_close_to_tell": 2}}, "rev-vdW-DF2 against r²SCAN+rVV10": {"on_each_member's_sign": {"agree": 3, "disagree": 0}, "on_each_pair's_order": {"agree": 2, "disagree": 0, "too_close_to_tell": 1}, "mean_difference": 0.02, "mean_absolute_difference_as_percent_of_the_mean_size": 16.1, "mean_absolute_difference_in_changes_between_members_as_percent_of_their_mean_size": 38.5}, "RPBE-D3 against r²SCAN+rVV10": {"on_each_member's_sign": {"agree": 3, "disagree": 0}, "on_each_pair's_order": {"agree": 3, "disagree": 0}, "mean_difference": 0.0367, "mean_absolute_difference_as_percent_of_the_mean_size": 12.6, "mean_absolute_difference_in_changes_between_members_as_percent_of_their_mean_size": 23.1}, "HSE06-D3 against r²SCAN+rVV10": {"on_each_member's_sign": {"agree": 3, "disagree": 0}, "on_each_pair's_order": {"agree": 3, "disagree": 0}, "mean_difference": 0.0233, "mean_absolute_difference_as_percent_of_the_mean_size": 12.6, "mean_absolute_difference_in_changes_between_members_as_percent_of_their_mean_size": 38.5}, "ωB97M-V against r²SCAN+rVV10": {"on_each_member's_sign": {"agree": 3, "disagree": 0}, "on_each_pair's_order": {"agree": 1, "disagree": 1, "too_close_to_tell": 1}, "mean_difference": 0.0867, "mean_absolute_difference_as_percent_of_the_mean_size": 32.2, "mean_absolute_difference_in_changes_between_members_as_percent_of_their_mean_size": 107.7}}}]}